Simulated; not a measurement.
{"subject": "Diffusion of B as an interstitial along the Σ9 (221)[1-10] symmetric tilt boundary of NiAl (CsCl type)", "series": ["Interstitials diffusing along the Σ9 (221)[1-10] symmetric tilt boundary of NiAl (CsCl type), in which the moving element changes", "Diffusion of B as an interstitial along grain boundaries of NiAl (CsCl type), in which the boundary changes"], "method": "Plane-wave PAW r²SCAN, at a cutoff of 480 eV, with no spin–orbit coupling, zero-point energy, tunnelling or entropy. The periodic cell has 168 sites and one defect, 8.6 Å from its images. Its size is fixed, as are the atoms at its second boundary, 13.9 Å away. The perfect crystal's cell has 128 sites, and meshes that are about as dense. A learned potential proposed the defect's forms and the hops between them, some of several atoms at once, within about 4.5 Å of the boundary. An optimiser of ours then relaxed on r²SCAN's forces the forms that might be lowest, and the forms and saddles of the lowest routes, aiming at 0.03 eV/Å, on 5 k-points and with a Gaussian smearing of 0.25 eV. Those runs had no spin. Hops in which atoms pass from site to site in a ring round the cell, or that take an antisite about half its width from the rest of the defect, were left out. Each relaxed hop was traced from end to end, in steps that move no atom by more than about 1 Å, so a short one may have no points but its ends and its top. No frequencies were calculated. Each energy is a single point on 30 k-points, with a search for lower electronic states, extrapolated from a smearing of 0.15 eV. There the program solves a few k-points and interpolates to the rest, and the search's trials take a coarser mesh. The other methods are such single points on r²SCAN's deciding structures, on 30 k-points, scaled to their own volume of NiAl: PBEsol (360 eV, lengths × 0.9993) and RPBE (360 eV, lengths × 1.0186). Lengths, charges and moments are r²SCAN's. A route is a chain of hops that carries B on without end, at least partly along the named direction, and its migration barrier is its highest point over that defect's lowest form. Each migration barrier counts from the lowest state in its own cell, so where the boundary binds the mover it can have a higher one than the crystal and still carry more.", "known_errors": "In random cases without a gap, a second search, twice as hard and on another potential, changed the easiest direction's value by 0.03 eV on average (2% of the mean value), and by over 0.1 eV in 4 of 32, and the other direction's by 0.02 eV on average (1% of the mean value), and by over 0.1 eV in 3 of 32. In tests, mostly of metals' grain boundaries, a new search in a cell of about twice the area changed the easiest direction's value by 0.15 eV on average (8% of the mean value), and by over 0.1 eV in 7 of 12, and the other direction's by 0.13 eV on average (6% of the mean value), and by over 0.1 eV in 3 of 11. One ordered boundary or interface at 0 K isn't a real one, which is more disordered and has many routes.", "lab_check": "Too few measurements could be compared to pass or fail our migration barriers in conducting compounds. The mean error of r²SCAN was 1.56 eV for 3 loosely measured activation energies of guests in films of TiN (205% of their size, with all of ours too high). Such measurements disagree widely, and a film may have open gaps between its grains.", "clean_boundary": {"method": "r²SCAN", "crystal": "CsCl type", "sigma": 9, "disorientation_deg": 38.94, "energy_J_m2": 1.198, "excess_volume_A": 0.5, "roomiest_hole_radius_A": 2.11, "roomiest_hole_radius_in_the_bulk_A": 1.6, "repeat_in_coincidence_cells": 1, "found_by": "A search of 5,180 trials on interatomic potentials, ranked by the learned PET-MAD, varied the grains' slide, the boundary's number of atoms and its repeat, at the crystal's composition. r²SCAN relaxed the lowest candidates, and this is the lowest of those that ended soundly, or the simplest that ties with it. Another form lies within 3% of its energy."}, "doubts": ["Some of these results are doubtful; see the notes after them."], "in_the_perfect_crystal": [{"defect": "B as an interstitial", "searched": {"PET-MAD": {"starts": 27, "forms": 3, "paths": 52}, "r²SCAN": {"forms": 3, "paths": 4, "further_tops_looked_at": 18}}, "forms": [{"form": "A", "B": {"neighbours_A": {"Ni": [1.79, 1.79], "Al": [2.13, 2.13, 2.13, 2.14]}, "next_atom_beyond_those_A": 3.2, "Voronoi_volume_A3": 8.1, "Bader_charge_e": -1.79}, "over_the_lowest_form_eV": {"r²SCAN": 0.0}}, {"form": "B", "B": {"neighbours_A": {"Ni": [1.86, 1.86], "Al": [2.04, 2.04]}, "next_atom_beyond_those_A": 2.37, "Voronoi_volume_A3": 8.1}, "over_the_lowest_form_eV": {"r²SCAN": 0.11}}], "main_hops": [{"hop": 1, "between_forms": ["B", "A"], "atoms_that_move_A": [["B", 0.58]], "B_at_the_top": {"neighbours_A": {"Ni": [1.86, 1.86], "Al": [2.04, 2.04]}, "next_atom_beyond_those_A": 2.37, "Voronoi_volume_A3": 8.1}, "top": "Its higher end, as no barrier was found between the two.", "top_over_its_two_ends_eV": {"r²SCAN": [0.0, 0.11]}, "top_over_the_lowest_form_eV": {"r²SCAN": 0.11}}, {"hop": 2, "between_forms": ["A", "B"], "atoms_that_move_A": [["B", 2.92]], "B_at_the_top": {"neighbours_A": {"Ni": [1.92, 1.93, 2.0, 2.0], "Al": [1.95, 1.95]}, "next_atom_beyond_those_A": 2.98, "Voronoi_volume_A3": 7.5}, "top_over_its_two_ends_eV": {"r²SCAN": [0.26, 0.15]}, "top_over_the_lowest_form_eV": {"r²SCAN": 0.26}}], "lowest_route_in_any_direction": {"hops_in_a_repeat": 2, "repeat_A": 2.86, "highest_hop": 2, "migration_barrier_eV": {"r²SCAN": 0.26, "PBEsol": 0.15, "RPBE": 0.17}}}], "at_the_boundary": [{"defect": "B as an interstitial", "searched": {"PET-MAD": {"starts": 125, "forms": 27, "paths": 457}, "r²SCAN": {"forms": 7, "paths": 7, "further_tops_looked_at": 33}}, "forms": [{"form": "A", "B": {"height_A": 4.02, "neighbours_A": {"Ni": [1.96, 1.98, 2.18, 2.18, 2.49, 2.5], "Al": [2.12, 2.3, 2.31]}, "next_atom_beyond_those_A": 3.08, "Voronoi_volume_A3": 8.5}, "atoms_between_sites": ["Al", "B"], "host_atoms_well_off_their_sites": 1, "over_the_lowest_form_eV": {"r²SCAN": 0.0}}, {"form": "B", "B": {"height_A": 1.21, "neighbours_A": {"Al": [2.15, 2.19, 2.35, 2.36, 2.36], "Ni": [2.23, 2.24, 2.51, 2.52]}, "next_atom_beyond_those_A": 2.89, "Voronoi_volume_A3": 10.0, "Bader_charge_e": -1.89}, "over_the_lowest_form_eV": {"r²SCAN": 0.15}}, {"form": "C", "B": {"height_A": 1.09, "neighbours_A": {"Ni": [2.05, 2.19, 2.21], "Al": [2.1, 2.13, 2.21, 2.35]}, "next_atom_beyond_those_A": 2.71, "Voronoi_volume_A3": 9.4, "Bader_charge_e": -1.81}, "over_the_lowest_form_eV": {"r²SCAN": 0.5}}, {"form": "D", "B": {"height_A": 0.41, "neighbours_A": {"Ni": [1.84, 1.94, 2.16], "Al": [2.05, 2.19, 2.27]}, "next_atom_beyond_those_A": 2.36, "Voronoi_volume_A3": 8.4, "Bader_charge_e": -1.68}, "atoms_between_sites": ["B", "Ni"], "host_atoms_well_off_their_sites": 1, "over_the_lowest_form_eV": {"r²SCAN": 0.67}}, {"form": "E", "B": {"height_A": 0.76, "neighbours_A": {"Ni": [1.89, 1.95, 2.01], "Al": [2.17, 2.34, 2.34]}, "next_atom_beyond_those_A": 2.98, "Voronoi_volume_A3": 10.1}, "atoms_between_sites": ["Al", "B"], "host_atoms_well_off_their_sites": 1, "over_the_lowest_form_eV": {"r²SCAN": 0.72}}], "main_hops": [{"hop": 1, "between_forms": ["C", "C"], "atoms_that_move_A": [["B", 1.25]], "B_at_the_top": {"height_A": 1.27, "neighbours_A": {"Al": [2.13, 2.18, 2.23, 2.37, 2.37], "Ni": [2.29, 2.3, 2.39, 2.59, 2.61]}, "next_atom_beyond_those_A": 3.08, "Voronoi_volume_A3": 9.7}, "top_over_its_two_ends_eV": {"r²SCAN": [0.09, 0.09]}, "top_over_the_lowest_form_eV": {"r²SCAN": 0.59}}, {"hop": 2, "between_forms": ["E", "C"], "atoms_that_move_A": [["B", 1.49], ["Al", 1.1]], "B_at_the_top": {"height_A": 0.89, "neighbours_A": {"Ni": [1.97, 1.97, 2.3, 2.43], "Al": [2.07, 2.12, 2.46]}, "next_atom_beyond_those_A": 2.63, "Voronoi_volume_A3": 9.6, "Bader_charge_e": -1.35}, "top_over_its_two_ends_eV": {"r²SCAN": [0.07, 0.29]}, "top_over_the_lowest_form_eV": {"r²SCAN": 0.79}}, {"hop": 3, "between_forms": ["B", "D"], "atoms_that_move_A": [["B", 3.37]], "B_at_the_top": {"height_A": 0.11, "neighbours_A": {"Ni": [1.93, 2.1, 2.12], "Al": [2.16, 2.18, 2.21, 2.52]}, "next_atom_beyond_those_A": 2.95, "Voronoi_volume_A3": 9.8}, "top_over_its_two_ends_eV": {"r²SCAN": [0.9, 0.38]}, "top_over_the_lowest_form_eV": {"r²SCAN": 1.06}}, {"hop": 4, "between_forms": ["D", "C"], "atoms_that_move_A": [["B", 2.19]], "B_at_the_top": {"height_A": 0.13, "neighbours_A": {"Ni": [1.89, 1.94, 2.24], "Al": [2.06, 2.11, 2.26]}, "next_atom_beyond_those_A": 2.54, "Voronoi_volume_A3": 9.1, "Bader_charge_e": -1.36}, "top_over_its_two_ends_eV": {"r²SCAN": [0.46, 0.63]}, "top_over_the_lowest_form_eV": {"r²SCAN": 1.13}}, {"hop": 5, "between_forms": ["C", "B"], "atoms_that_move_A": [["B", 3.2]], "B_at_the_top": {"height_A": 0.04, "neighbours_A": {"Ni": [1.88, 2.14], "Al": [2.06, 2.15]}, "next_atom_beyond_those_A": 2.38, "Voronoi_volume_A3": 10.7, "Bader_charge_e": -1.26}, "top_over_its_two_ends_eV": {"r²SCAN": [0.71, 1.06]}, "top_over_the_lowest_form_eV": {"r²SCAN": 1.22}}], "lowest_route_along_[1-10]": {"hops_in_a_repeat": 3, "repeat_A": {"[1-10]": 4.05, "[11-4]": 0.0}, "highest_hop": 2, "migration_barrier_eV": {"r²SCAN": 0.79, "PBEsol": 0.74, "RPBE": 0.64}}, "lowest_route_along_[11-4]": {"hops_in_a_repeat": 3, "repeat_A": {"[1-10]": 2.02, "[11-4]": 6.08}, "highest_hop": 5, "migration_barrier_eV": {"r²SCAN": 1.22, "PBEsol": 1.21, "RPBE": 1.02}}}], "result": {"in the perfect crystal": {"migration_barrier_eV": {"r²SCAN": 0.26, "PBEsol": 0.15, "RPBE": 0.17}}, "along [1-10]": {"migration_barrier_eV": {"r²SCAN": 0.79, "PBEsol": 0.74, "RPBE": 0.64}}, "along [11-4]": {"migration_barrier_eV": {"r²SCAN": 1.22, "PBEsol": 1.21, "RPBE": 1.02}}, "segregation_energy_eV_negative_if_bound": {"r²SCAN": -1.97, "PBEsol": -1.93, "RPBE": -1.66}, "easiest_top_over_the_lowest_state_in_the_perfect_crystal_eV": {"r²SCAN": -1.17, "PBEsol": -1.19, "RPBE": -1.02}, "easiest_direction_less_the_perfect_crystal_eV": {"r²SCAN": 0.54, "PBEsol": 0.59, "RPBE": 0.47}, "agreement": "The methods agree on the sign. In r²SCAN, PBEsol and RPBE the migration barrier is higher along the boundary. They span 0.12 eV, or 20% of the largest.", "with_the_segregation_energy_counted": {"about": "That difference plus the segregation energy is the change in the activation energy of the flux that this defect carries, while it's dilute and in equilibrium with the perfect crystal. A strongly bound one soon fills its sites, and then gains less. Another defect may carry more.", "easiest_direction_less_the_perfect_crystal_eV": {"r²SCAN": -1.43, "PBEsol": -1.34, "RPBE": -1.19}, "agreement": "The methods agree on the sign. In r²SCAN, PBEsol and RPBE that flux has a lower activation energy along the boundary. They span 0.24 eV, or 17% of the largest."}, "log10_rates": {"about": "The common logarithm of (kT/h) exp(−E/kT), per second, with that migration barrier as E. The prefactor is assumed, and entropies and correlation are left out, so it may be off by a few powers of ten. It's for a defect that is already there.", "at_100_C": {"easiest direction": {"r²SCAN": 2.2, "PBEsol": 2.9, "RPBE": 4.2, "spread": 2.0}, "perfect crystal": {"r²SCAN": 9.4, "PBEsol": 10.9, "RPBE": 10.6, "spread": 1.5}}, "at_400_C": {"easiest direction": {"r²SCAN": 7.2, "PBEsol": 7.6, "RPBE": 8.4, "spread": 1.2}, "perfect crystal": {"r²SCAN": 11.2, "PBEsol": 12.0, "RPBE": 11.9, "spread": 0.8}}}}, "structures": {"of": "B as an interstitial, at the boundary, relaxed in r²SCAN", "cell_A": [[6.075, 6.075, 0.0], [-6.075, 6.075, 0.0], [0.0, 0.0, 27.7289]], "boundary_at_z_A": 13.86, "symbols": "Al Ni Ni Ni Ni Al Al Al Ni Ni Ni Ni Al Al Al Ni Ni Ni Ni Al Al Al Ni Al Ni Al Ni Al Ni Al Ni Al Ni Al Ni Al Ni Al Ni Al Ni Al Ni Ni Al Al Al Ni Ni Al Ni Al Ni Al Ni Al Ni Al Ni Al Ni Al Ni Al Ni Al Ni Al Ni Al Al Ni Al Ni Al Ni Al Ni Al Ni Al Ni Al Ni Al Ni Al Ni Al Ni Al Ni Ni Al Al Al Ni Ni Al Ni Al Ni Al Ni Al Ni Al Ni Al Ni Al Ni Al Ni Al Ni Al Ni Al Al Ni Al Ni Al Ni Al Ni Al Ni Al Ni Al Ni Al Ni Al Ni Al Ni Al Ni Ni Al Al Al Ni Ni Al Ni Al Ni Al Ni Al Ni Al Ni Al Ni Al Ni Al Ni Al Ni Al Ni Al B", "lowest_form_A": [[2.02, 10.37, 0.31], [2.02, 8.18, 1.28], [-0.0, 6.52, 1.34], [-0.0, 10.44, 26.16], [2.02, 12.04, 26.34], [-0.0, 8.34, 27.45], [2.02, 6.4, 27.49], [4.05, 4.29, 0.31], [4.05, 2.11, 1.28], [2.02, 0.44, 1.34], [2.02, 4.37, 26.16], [4.05, 5.97, 26.34], [2.02, 2.27, 27.45], [4.05, 0.33, 27.49], [6.08, 10.37, 0.31], [6.08, 8.18, 1.28], [4.05, 6.52, 1.34], [4.05, 10.44, 26.16], [6.08, 12.04, 26.34], [4.05, 8.34, 27.45], [6.08, 6.4, 27.49], [0.0, 11.66, 2.27], [2.02, 10.28, 2.73], [-0.0, 8.82, 2.73], [2.02, 7.68, 3.65], [-0.0, 6.27, 3.99], [-0.0, 10.9, 4.52], [2.02, 9.61, 5.02], [-0.0, 8.26, 5.41], [2.02, 6.9, 5.93], [2.02, 11.64, 6.39], [-0.0, 10.28, 6.88], [2.02, 8.93, 7.38], [-0.0, 7.6, 7.81], [2.02, 6.24, 8.33], [2.02, 10.96, 8.76], [-0.0, 9.66, 9.26], [2.02, 8.24, 9.75], [0.0, 6.88, 10.12], [-0.0, 11.7, 10.86], [2.03, 10.24, 11.06], [-0.0, 8.92, 11.59], [2.01, 7.85, 12.27], [-0.01, 6.24, 12.44], [2.04, 9.94, 13.54], [0.01, 11.93, 13.61], [-0.02, 7.92, 14.15], [0.09, 10.11, 15.08], [2.02, 11.77, 15.16], [2.02, 6.53, 16.18], [-0.14, 7.93, 16.62], [1.95, 9.42, 16.63], [-0.4, 10.36, 17.47], [1.96, 11.9, 17.86], [1.99, 7.41, 18.39], [-0.04, 8.58, 18.97], [1.99, 9.96, 19.32], [0.0, 11.36, 19.8], [-0.01, 6.54, 20.28], [2.0, 7.94, 20.8], [-0.02, 9.32, 21.28], [2.02, 10.62, 21.73], [0.01, 12.0, 22.25], [-0.01, 7.27, 22.66], [2.02, 8.59, 23.19], [0.0, 10.01, 23.66], [2.03, 11.36, 24.04], [2.02, 6.56, 24.76], [0.0, 8.03, 24.97], [2.02, 9.33, 25.52], [2.02, 5.59, 2.27], [4.05, 4.21, 2.73], [2.02, 2.74, 2.73], [4.05, 1.6, 3.65], [2.02, 0.2, 3.99], [2.02, 4.82, 4.52], [4.05, 3.54, 5.01], [2.03, 2.18, 5.41], [4.05, 0.82, 5.93], [4.05, 5.57, 6.37], [2.02, 4.21, 6.88], [4.05, 2.85, 7.36], [2.02, 1.52, 7.81], [4.05, 0.16, 8.33], [4.05, 4.9, 8.73], [2.03, 3.58, 9.26], [4.05, 2.15, 9.73], [2.02, 0.8, 10.12], [2.02, 5.63, 10.86], [4.05, 4.17, 10.99], [2.02, 2.84, 11.59], [4.05, 1.77, 12.25], [2.03, 0.17, 12.44], [4.05, 3.98, 13.35], [2.01, 5.86, 13.61], [2.04, 1.84, 14.15], [1.93, 4.03, 15.08], [4.05, 5.68, 15.16], [4.05, 0.36, 16.15], [2.16, 1.86, 16.62], [4.05, 3.27, 15.8], [2.42, 4.29, 17.47], [4.05, 6.01, 17.94], [4.05, 1.0, 18.43], [2.06, 2.5, 18.97], [4.05, 4.05, 19.48], [2.02, 5.28, 19.8], [2.03, 0.47, 20.28], [4.05, 1.85, 20.81], [2.04, 3.24, 21.28], [4.05, 4.58, 21.8], [2.01, 5.93, 22.25], [2.03, 1.2, 22.66], [4.05, 2.51, 23.2], [2.02, 3.93, 23.66], [4.05, 5.28, 24.07], [4.05, 0.48, 24.75], [2.02, 1.95, 24.97], [4.05, 3.24, 25.54], [4.05, 11.66, 2.27], [6.07, 10.28, 2.73], [4.05, 8.82, 2.73], [6.08, 7.67, 3.65], [4.05, 6.28, 3.98], [4.05, 10.89, 4.52], [6.08, 9.61, 5.02], [4.05, 8.26, 5.41], [6.08, 6.9, 5.93], [6.08, 11.64, 6.39], [4.05, 10.28, 6.89], [6.08, 8.93, 7.38], [4.05, 7.6, 7.81], [6.08, 6.24, 8.33], [6.07, 10.96, 8.76], [4.05, 9.65, 9.28], [6.07, 8.24, 9.75], [4.05, 6.88, 10.1], [4.05, 11.7, 10.85], [6.07, 10.24, 11.06], [4.05, 8.91, 11.61], [6.08, 7.85, 12.27], [4.05, 6.26, 12.43], [6.06, 9.94, 13.54], [4.05, 11.88, 13.59], [4.05, 7.92, 14.16], [4.05, 10.09, 15.15], [6.08, 11.76, 15.16], [6.07, 6.53, 16.18], [4.05, 8.01, 16.6], [6.14, 9.42, 16.63], [4.05, 10.51, 17.57], [6.14, 11.9, 17.86], [6.11, 7.41, 18.39], [4.05, 8.6, 18.95], [6.1, 9.96, 19.32], [4.05, 11.24, 19.89], [4.05, 6.6, 20.36], [6.09, 7.94, 20.8], [4.05, 9.24, 21.32], [6.08, 10.62, 21.73], [4.05, 11.98, 22.25], [4.05, 7.26, 22.71], [6.08, 8.59, 23.19], [4.05, 10.01, 23.67], [6.07, 11.37, 24.04], [6.08, 6.56, 24.76], [4.05, 8.03, 24.98], [6.08, 9.33, 25.52], [4.05, 2.9, 17.88]], "top_of_the_easiest_route_A": [[2.02, 10.37, 0.31], [2.02, 8.18, 1.28], [0.0, 6.52, 1.34], [0.0, 10.44, 26.16], [2.02, 12.04, 26.34], [0.0, 8.34, 27.45], [2.02, 6.4, 27.49], [4.05, 4.29, 0.31], [4.05, 2.11, 1.28], [2.02, 0.44, 1.34], [2.02, 4.37, 26.16], [4.05, 5.97, 26.34], [2.02, 2.27, 27.45], [4.05, 0.33, 27.49], [6.08, 10.37, 0.31], [6.08, 8.18, 1.28], [4.05, 6.52, 1.34], [4.05, 10.44, 26.16], [6.08, 12.04, 26.34], [4.05, 8.34, 27.45], [6.08, 6.4, 27.49], [-0.0, 11.66, 2.29], [2.02, 10.28, 2.74], [-0.0, 8.81, 2.74], [2.02, 7.67, 3.66], [-0.01, 6.27, 4.0], [-0.01, 10.89, 4.54], [2.01, 9.61, 5.04], [-0.01, 8.25, 5.44], [2.01, 6.89, 5.96], [2.0, 11.63, 6.42], [-0.03, 10.27, 6.93], [2.0, 8.92, 7.4], [-0.03, 7.59, 7.84], [2.0, 6.22, 8.38], [1.98, 10.96, 8.8], [-0.06, 9.64, 9.34], [1.97, 8.22, 9.77], [-0.05, 6.84, 10.14], [-0.05, 11.69, 10.84], [1.97, 10.21, 11.09], [-0.03, 8.83, 11.66], [2.02, 7.86, 12.3], [-0.06, 6.25, 12.46], [2.08, 9.94, 13.58], [-0.07, 11.7, 13.56], [0.35, 7.86, 14.24], [0.08, 10.04, 15.22], [2.05, 11.7, 15.25], [2.1, 6.57, 16.17], [0.03, 7.95, 16.63], [2.08, 9.41, 16.65], [0.07, 10.59, 17.58], [2.07, 11.99, 17.86], [2.07, 7.35, 18.41], [0.04, 8.64, 18.93], [2.07, 10.0, 19.32], [0.03, 11.37, 19.84], [0.04, 6.61, 20.29], [2.05, 7.97, 20.78], [0.02, 9.33, 21.28], [2.05, 10.67, 21.71], [0.01, 12.03, 22.24], [0.02, 7.29, 22.66], [2.03, 8.62, 23.17], [0.01, 10.03, 23.65], [2.04, 11.39, 24.02], [2.03, 6.57, 24.75], [0.01, 8.04, 24.96], [2.03, 9.35, 25.51], [2.02, 5.59, 2.29], [4.04, 4.2, 2.74], [2.02, 2.74, 2.74], [4.04, 1.6, 3.66], [2.02, 0.19, 4.01], [2.01, 4.82, 4.54], [4.03, 3.53, 5.05], [2.01, 2.17, 5.44], [4.03, 0.82, 5.96], [4.03, 5.55, 6.43], [2.0, 4.2, 6.92], [4.02, 2.85, 7.41], [1.99, 1.51, 7.85], [4.01, 0.14, 8.36], [4.01, 4.87, 8.85], [1.98, 3.57, 9.32], [4.01, 2.15, 9.77], [1.99, 0.81, 10.17], [1.99, 5.6, 10.92], [4.06, 4.07, 11.25], [1.96, 2.84, 11.68], [3.97, 1.66, 12.21], [1.97, 0.09, 12.47], [4.23, 3.07, 14.15], [1.91, 5.94, 13.68], [1.76, 1.7, 14.17], [2.13, 3.94, 14.91], [4.05, 5.53, 15.02], [4.09, 0.52, 16.16], [2.06, 1.9, 16.55], [4.1, 3.36, 16.82], [2.03, 4.48, 17.43], [4.08, 5.9, 17.89], [4.08, 1.27, 18.41], [2.05, 2.57, 18.88], [4.08, 3.93, 19.33], [2.05, 5.27, 19.79], [2.06, 0.55, 20.27], [4.08, 1.9, 20.78], [2.05, 3.25, 21.24], [4.07, 4.59, 21.72], [2.04, 5.94, 22.23], [2.04, 1.22, 22.65], [4.06, 2.54, 23.18], [2.04, 3.95, 23.64], [4.06, 5.31, 24.03], [4.06, 0.49, 24.75], [2.03, 1.96, 24.96], [4.05, 3.27, 25.51], [4.05, 11.67, 2.28], [6.07, 10.28, 2.74], [4.04, 8.81, 2.74], [6.06, 7.67, 3.66], [4.04, 6.26, 4.01], [4.04, 10.9, 4.53], [6.06, 9.61, 5.03], [4.04, 8.25, 5.43], [6.05, 6.88, 5.95], [6.06, 11.63, 6.41], [4.02, 10.27, 6.9], [6.04, 8.91, 7.38], [4.01, 7.59, 7.83], [6.03, 6.24, 8.36], [6.04, 10.94, 8.76], [4.01, 9.65, 9.28], [6.04, 8.23, 9.77], [4.0, 6.92, 10.13], [4.0, 11.66, 10.88], [6.02, 10.23, 11.06], [4.03, 8.92, 11.62], [6.02, 7.79, 12.32], [3.98, 6.25, 12.44], [6.02, 9.95, 13.53], [4.03, 11.92, 13.66], [4.09, 7.88, 14.18], [4.07, 10.08, 15.15], [6.12, 11.69, 15.25], [6.06, 6.5, 16.11], [4.11, 7.94, 16.6], [6.11, 9.41, 16.54], [4.1, 10.58, 17.52], [6.11, 11.97, 17.88], [6.11, 7.34, 18.36], [4.08, 8.64, 18.9], [6.11, 9.98, 19.28], [4.09, 11.36, 19.82], [4.06, 6.61, 20.29], [6.1, 7.97, 20.76], [4.07, 9.32, 21.26], [6.1, 10.65, 21.7], [4.07, 12.02, 22.23], [4.06, 7.3, 22.66], [6.08, 8.61, 23.16], [4.06, 10.03, 23.64], [6.09, 11.38, 24.02], [6.08, 6.57, 24.75], [4.05, 8.04, 24.96], [6.08, 9.35, 25.51], [3.22, 4.51, 12.97]]}, "notes_on_the_results": {"doubts": ["For B as an interstitial, at the boundary: its lowest form also has Al of the clean cell over 0.7 Å from any site, as when the guest pushes an atom aside or takes its place. Its routes don't pass that form, so its barriers assume equilibrium between the forms, and leaving it may take more."]}, "run_times": ["search for forms and paths on the learned potential PET-MAD (169 atoms): 3,496 s on 16 vCPUs (AMD EPYC).", "r²SCAN relaxations of forms, paths and saddles in the DFT code, 12 runs (169 atoms): 12 to 121 s each on one H100.", "force constants on the learned potential PET-MAD, from which DFT's optimiser starts, 8 runs (169 atoms): 50 to 210 s each on 8 vCPUs (AMD EPYC, Intel Xeon).", "search for forms and paths on the learned potential PET-MAD, 20 runs (129 to 169 atoms): 3 to 1,552 s each on 8 vCPUs (AMD EPYC, Intel Xeon).", "r²SCAN single point, with a search for lower electronic states, in the DFT code, 13 runs (129 to 169 atoms): 34 to 62 s each on one H100.", "PBEsol stresses of the perfect crystal, for its lattice, in the DFT code (2 atoms): 5 s on 16 vCPUs (AMD EPYC).", "PBEsol single point, with a search for lower electronic states, in the DFT code, 5 runs (129 to 169 atoms): 19 to 28 s each on one H100.", "RPBE stresses of the perfect crystal, for its lattice, in the DFT code (2 atoms): 7 s on 16 vCPUs (AMD EPYC).", "RPBE single point, with a search for lower electronic states, in the DFT code, 6 runs (128 to 169 atoms): 17 to 25 s each on one H100.", "r²SCAN single point, with a search for lower electronic states, in the DFT code, 2 runs (128 to 168 atoms): 32 to 41 s each on one H200.", "PBEsol single point, with a search for lower electronic states, in the DFT code, 2 runs (128 to 168 atoms): 18 to 24 s each on one H200.", "RPBE single point, with a search for lower electronic states, in the DFT code (168 atoms): 26 s on one H200.", "r²SCAN relaxations of forms, paths and saddles in the DFT code, 15 runs (129 atoms): 146 to 1,922 s each on 8 vCPUs (AMD EPYC, Intel Xeon)."]}